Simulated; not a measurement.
{"property": "ideal strength in uniaxial strain", "host": "RuSi", "host_structure": "B2", "load": "uniaxial strain normal to (1 1 0)", "series": ["Ideal strengths of B2 RuSi", "The ideal strength of B2 crystals in uniaxial strain normal to (1 1 0)"], "definition": "The crystal is stretched along z, the normal to (1 1 0), with that plane's lattice held, as in a film on a rigid substrate. Its atoms relax, and its planes may slide. The x axis is along [0 0 1]. The ideal strength is the first peak of the true stress against the engineering strain, along a path that keeps the cell's periodicity and the symmetry that the load leaves. It is an upper bound for a crystal with no defects, and real ones usually fail far below it.", "method": "r²SCAN, PBEsol and RPBE each relaxed the crystal and followed its own path, in VASP 6.6.1 (a patched build), in a cell of 2 atoms with 6,750 k-points and Methfessel–Paxton smearing of 0.2 eV. All values are from plane waves to 600 eV and the PAW datasets Ru_sv_GW and Si. Stresses were corrected for the basis's Pulay stress. An optimiser of ours relaxed whatever the load's symmetry leaves free, until what was left should change the stress by about 1% or 0.02 GPa, though a point, even the peak, can be some 6% high where the crystal is about to give way. A fall of under 2% or 0.12 GPa isn't counted as a peak. The peak is the highest calculated point, so its strain can be off by half a step, and its stress can be about 2% low. The runs had no spin, and at the highest stress a start from parallel moments found no lower state. r²SCAN's path was tested near its highest stress, and further back if it was unstable there. The test took the phonons by finite displacements (Phonopy), at the 16 wavevectors of a supercell of 32 atoms with 216 k-points, and long waves in every direction from the elastic constants under that stress. It misses instabilities at other wavevectors, and any that has healed by that strain. Wavevectors are in the conventional cell's reciprocal vectors. A long wave's stiffness isn't given where a phonon at Γ is imaginary. There is no spin–orbit coupling, zero-point motion or temperature.", "known_errors": "Values of this sort haven't been checked against measurements. In a sample of cases, a finer k-mesh with less smearing moved most peaks by under 1%, but several metals' by up to 7%. Where a curve pauses, the mesh can also decide whether that pause counts as the first peak, and so change the value severalfold. Single points in a second code, our DFT code, on the same structures gave most peak stresses within 2%, and all over 1 GPa within 6%. A metal's first slope is less certain than its peak. ", "peak_stress_GPa": {"r2SCAN": 36.7, "PBEsol": 38.4, "RPBE": 32.5}, "agreement": "The methods span 5.9 GPa, or 16% of their mean size.", "strain_at_the_peak_percent": {"r2SCAN": 21.0, "PBEsol": 24.0, "RPBE": 21.0}, "how_the_path_ends": {"r2SCAN, PBEsol and RPBE": "The stress passes through a smooth peak."}, "earlier_instability": "In r²SCAN the path becomes unstable at about 7.1% strain and 22.7 GPa, which is 62% of its highest stress, by a soft phonon at Γ. Beyond that the crystal would leave this path. It may fail there, or turn into a less symmetric form that carries more, which wasn't followed.", "peak_stress_over_modulus_under_this_load_r2SCAN": 0.088, "unstrained_crystal": {"space_group": "Pm-3m (221)", "conventional_cell_to_which_the_indices_refer": {"r2SCAN": {"a_ang": 2.913}, "PBEsol": {"a_ang": 2.911}, "RPBE": {"a_ang": 2.948}}, "modulus_under_this_load_from_the_elastic_constants_r2SCAN_GPa": 419, "the_same_from_a_parabola_through_the_path's_first_three_points_r2SCAN_GPa": 412, "structure_r2SCAN": {"cell_ang": [[0.0, 2.06, 2.06], [0.0, -2.06, 2.06], [2.913, 0.0, 0.0]], "atoms_ang": ["Ru 0.000 0.000 0.000", "Si 1.457 0.000 2.060"]}}, "path_r2SCAN": {"columns": ["strain_percent", "stress_GPa", "energy_meV_per_atom", "volume_change_percent", "the_Ru–Si_bond_that_stretches_most_ang"], "rows": ["0.0 | 0.0 | 0.0 | 0.0 | 2.523", "1.2 | 4.76 | 2.2 | 1.2 | 2.543", "3.0 | 11.2 | 13.3 | 3.0 | 2.574", "6.0 | 20.2 | 49.9 | 6.0 | 2.625", "9.0 | 27.0 | 104.8 | 9.0 | 2.676", "12.0 | 31.9 | 173.2 | 12.0 | 2.728", "15.0 | 34.8 | 250.6 | 15.0 | 2.781", "18.0 | 36.3 | 332.9 | 18.0 | 2.834", "21.0 | 36.7 | 417.4 | 21.0 | 2.887", "24.0 | 36.4 | 502.1 | 24.0 | 2.94", "27.0 | 35.4 | 585.4 | 27.0 | 2.994"]}, "tests_of_stability_r2SCAN": {"columns": ["strain_percent", "lowest_phonon", "stiffness_of_the_softest_long_wave_GPa"], "rows": ["6.0 | 2.40 THz at Γ | 50.5", "9.0 | 3.18i THz at Γ | –", "12.0 | 4.81i THz at Γ | –", "18.0 | 6.42i THz at Γ | –"]}, "path_PBEsol_strain_percent_and_stress_GPa": "0.0 -0.03; 1.2 4.75; 3.0 11.3; 6.0 20.3; 9.0 27.3; 12.0 32.3; 15.0 35.6; 18.0 37.5; 21.0 38.3; 24.0 38.4; 27.0 37.7; 30.0 36.5", "path_RPBE_strain_percent_and_stress_GPa": "0.0 0.01; 1.2 4.22; 3.0 9.85; 6.0 17.6; 9.0 23.6; 12.0 27.8; 15.0 30.5; 18.0 31.9; 21.0 32.5; 24.0 32.3; 27.0 31.6", "at_the_highest_stress_r2SCAN": {"space_group": "Cmmm (65)", "stresses_xx_yy_zz_yz_xz_xy_GPa_tension_positive": [13.6, 28.5, 36.7, 0.0, 0.0, 0.0], "bonds_in_the_cell_with_their_lengths_unstrained_and_here_ang": ["4 Ru–Si: 2.52 to 2.89", "2 Ru–Ru: 2.91 to 3.23", "2 Si–Si: 2.91 to 3.23", "4 Ru–Si: 2.52 to 2.52", "1 Ru–Ru: 2.91 to 2.91", "1 Si–Si: 2.91 to 2.91"], "structure": {"cell_ang": [[0.0, 2.06, 2.493], [0.0, -2.06, 2.493], [2.913, 0.0, 0.0]], "atoms_ang": ["Ru 0.000 0.000 0.000", "Si 1.457 0.000 2.493"]}}, "run_times": ["r²SCAN relaxation of the crystal, in VASP (2 atoms): 210 s on 16 vCPUs (AMD EPYC).", "r²SCAN relaxations along the path, in VASP (2 atoms): 1,131 s on 16 vCPUs (AMD EPYC).", "r²SCAN single point at the peak, and a trial of moments, in VASP (2 atoms): 190 s on 16 vCPUs (AMD EPYC).", "r²SCAN phonons and stiffness of the unstrained crystal, in VASP (32 atoms): 1,200 s on 32 vCPUs (AMD EPYC).", "r²SCAN phonons and stiffness of the strained crystal, in VASP, 4 runs (32 atoms): 4,049 to 5,884 s each on 32 vCPUs (AMD EPYC, Intel Xeon).", "PBEsol relaxation of the crystal, in VASP (2 atoms): 18 s on 16 vCPUs (AMD EPYC).", "PBEsol relaxations along the path, in VASP (2 atoms): 242 s on 16 vCPUs (Intel Xeon).", "RPBE relaxation of the crystal, in VASP (2 atoms): 32 s on 16 vCPUs (AMD EPYC).", "RPBE relaxations along the path, in VASP (2 atoms): 221 s on 16 vCPUs (Intel Xeon)."]}